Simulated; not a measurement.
{"film": "amorphous InGaZnO₄ of low density (5.53 g/cm³)", "defect": "one added O", "series": "Added O atoms in amorphous InGaZnO₄ of low density (5.53 g/cm³), from site to site", "method": "Plane-wave PAW DFT in our DFT code, at the one k-point (¼, ¼, ¼) and at the film's own fixed lattice. r²SCAN found the structures, with the middle of a smooth cutoff at 330 eV in the searches and then at 540 eV. HSE06, DD-PBE0 and HISS are single points at those structures, at 510 eV. DD-PBE0 has 1/ε∞ = 0.292 of exact exchange, by the film's calculated ε∞, and HISS is a double range-separated hybrid. An even number of electrons was relaxed without spin, and then tested for a lower magnetic state in r²SCAN, but in the hybrids only at a peroxide's saddles with a narrow gap. \"HSE06, relaxed\" is no single point, but has each structure converged again in HSE06. At each charge DFT relaxed starting structures about the site. Where a first round of those gave a form of the wanted sort, with an even number of electrons, a learned potential proposed more. The lowest form of that sort was taken, which needn't be the lowest in the cell. Where hops were searched, it then settled, step by step, into any lower minimum that it reaches with its charge kept, either over less than 0.2 eV or, if that minimum is no hop away, by a way no higher than its lowest hop. The film wasn't annealed about it. At −2 the added O is an oxide ion like the rest, and is taken to be the one that is left over when all O are matched to the perfect film's sites by the least movement. At 0 two O are bonded, as a peroxide. The first starts lay within about 3.5 Å of the chosen O, and were followed wherever they relaxed to. The charge −1, which has one hole within 4.2 Å of the added O, was searched from their forms. A single hole counts as trapped if two atoms have at least 0.45 of its spin in r²SCAN, by Hirshfeld's moments. r²SCAN tends to spread a hole, and to distort the film too little about it. It may find none where a hybrid would, and the hybrids' single points may bind one too weakly. That, or a missed form, would make the correlation energy U too low. So a hole was also relaxed in HSE06 directly, with the metals pushed back from one O near the defect, and the spin set there. It began from r²SCAN's lowest minimum, or from the form with no hole, and r²SCAN's starts may include its result. In \"HSE06, relaxed\", levels and comparisons between sites take the lower of the two forms, unless that hole went over 4.2 Å away. Where it's over 0.1 eV the lower, those comparisons leave out the other methods' values that involve this charge, as a film's means always do. They leave out those values in every method where HSE06's hole didn't stay at the defect, and r²SCAN's lies over 0.2 eV above one that spread or went elsewhere. A hop moves the defect by over 1.5 Å, or changes which anions are bonded to each other. It keeps its charge all the way, and in r²SCAN has a barrier back of at least 0.15 eV. Ways on which the charge leaves for a band weren't aimed at, and don't count. An oxide ion often moves by pushing on the next, so any O within 3 Å of it may make that move. But where the spare's own place moves no more than 1.5 Å, it's called a rearrangement, and isn't ranked among the ion's hops. A peroxide's paths were searched without spin, so a lower one on which its two holes part would be missed. A hop's barrier is r²SCAN's highest saddle over the start, with no zero-point energy or correction for images. Where it has several, those within 0.1 eV of that one were tested too, and some lower ones, as where its prefactor is large. So was every saddle at which a peroxide's bond is over 1.6 Å long, or shared with a third O, as the hybrids raise those. Its rate adds the waiting time over any of them that lengthens the wait by a quarter or more in some method. An untested one may still be the slowest. A rate is along that one way, and counts no time in any minimum but the start. A hop's end may fall further. A single hop may be undone, so these aren't the activation energies of diffusion. Climbing-image nudged elastic bands (NEBs) ran towards the likeliest neighbouring minima. A saddle was sought at each hump, and any that converged was relaxed down both sides, until saddles, or NEBs with no hump, joined the two ends, or a few rounds had run. The lowest hops found are given, with each sort of end in turn. Rates are from harmonic transition-state theory with quantum modes and no thermal expansion, times Skodje and Truhlar's tunnelling factor for a parabolic barrier. A prefactor is one saddle's rate divided by exp(−barrier/kT), so it includes the zero-point energy, which the barrier leaves out. Every method's rate has r²SCAN's prefactor, in which any other mode within 15 cm⁻¹ of zero counts as 15. The modes are the whole cell's, at the lower cutoff. Structures and charges are r²SCAN's. A way that was still unjoined after a few rounds of NEBs was dropped, unless those put it under every joined hop, in which case more were run. In, Ga and Zn count as bonded to O, F or N within 2.65, 2.35 and 2.5 Å, and to Cl within 0.35 more. Two anions are bonded within 2.1 Å, or 2.3 with Cl. A metal's count of O leaves out an added O₂. Its bond to O is broken or made if it passes that length by 0.15 Å on both sides.", "film's_making": "The film is modelled by 8 cubic, periodic and stoichiometric cells of 168 atoms, with no surface and no hydrogen of their own. A learned potential cooled each from a melt, at 10 K/ps from 1,900 to 700 K, in a swollen box that it then released, which left it less dense, with wider voids. r²SCAN relaxed the cells to zero pressure, though a cube keeps a shear stress of about 1 GPa, and aged them: it put a vacancy (neutral, and +2) or a proton at each O, or a hydride beside each metal atom, relaxed, undid that and relaxed again, and kept any form that was over 0.04 eV lower with no O–O or metal–metal bond. A wider search can still find lower ones. A sputtered or ALD film isn't made so, and its structure may differ.", "known_errors": "At 14 sites of seven such defects in two compositions, r²SCAN's search was repeated with about twice the starts and paths. Two, of F and Cl in an O's place, found lower starts and hadn't ended. Of the others' 14 lowest barriers, eight stayed within 0.05 eV, and six fell, by 3 to 23%, so a lower hop is often missed. Converged again in cells four times as large, in r²SCAN at the lower cutoff, 13 barriers moved by 0.06 eV (root mean square; 4% of their mean), and one of them by about 20%. Another, which moves 26 atoms, didn't converge there. At the same structures, 94 r²SCAN barriers, none of them O₂'s, differed in VASP by 0.05 eV (root mean square; 4% of their mean), and the oxide ion's by 9%. Against the RPA at the same structures, 131 barriers of F, Cl, N₂ and the oxide ion differed by 8% in r²SCAN, 4% in HSE06, 5% in DD-PBE0 and 14% in HISS (root mean squares, over their mean of 1.3 eV). But 31 of a peroxide were on average 5% under the RPA's in r²SCAN, and 28% over it in HSE06, 33% in DD-PBE0 and 55% in HISS. These defects' prefactors weren't tested, and nor was the harmonic approximation.", "lab_check": "We know of no measured barrier or rate that is surely this defect's, so these values are unchecked.", "cell": {"atoms": "In24 Ga24 Zn24 O96", "side_Å": 12.94, "film's_density_g/cm³": 5.53}, "site": "cell 2, site 166, an O that was chosen at random, apart from its cell's others", "charges": [{"charge": "−2", "start": {"it_is": "an oxide ion", "its_anions": [{"atom": "O", "its_metals_(and_how_many_O_each_has)": "Ga at 1.87 Å (5 O), Zn at 1.87 Å (4 O), Ga at 1.88 Å (5 O)", "Bader_charge_e": -1.33}]}, "other_charges'_lowest_forms,_with_electrons_at_the_conduction_edge": {"0": {"away_Å": 7.0, "over_this_start,_with_that_move_but_no_barrier_eV": {"r²SCAN": 1.92, "HSE06": 2.26, "DD-PBE0": 3.22, "HISS": 3.22, "HSE06, relaxed": 2.28}}, "−1": {"away_Å": 0.0, "over_this_start,_with_that_move_but_no_barrier_eV": {"r²SCAN": 1.12, "HSE06": 1.66, "DD-PBE0": 2.2, "HISS": 2.26, "HSE06, relaxed": 1.55}}}, "search": "22 relaxations at neighbouring places, 22 NEBs and 17 saddles, some of which may be the same", "hops": [{"hop": "the spare oxide ion moves on", "the_spare's_place_moves,_whichever_O_takes_it,_by_Å": 4.13, "saddles_on_the_way": 4, "film's_change": {"furthest_move": "O by 2.19 Å", "move_over_0.5_Å": "14 O, 4 Ga, 5 Zn and 1 In", "bonds_broken": "1 In–O, 3 Ga–O and 9 Zn–O", "bonds_made": "3 In–O, 5 Ga–O and 5 Zn–O"}, "saddle": {"its_unstable_mode_moves_most": "Ga", "moving_O's_metals": "Ga at 1.96 Å (5 O), Ga at 2.02 Å (5 O), In at 2.30 Å (6 O)", "atoms_within_3.5_Å_of_the_moving_O_xyz": "O 0.00 0.00 0.00; Ga -1.37 1.38 0.23; Ga 1.91 -0.54 -0.37; In 0.68 0.35 2.17; O 1.68 -1.33 1.34; Ga -2.11 -1.42 -0.80; O -0.06 2.30 1.35; O -2.64 0.30 -0.74; O -1.60 0.18 2.29; Zn 0.07 -2.49 1.40; O -1.00 2.48 -1.24; O 2.61 1.25 -0.64; O -1.94 -2.29 0.85; O 1.99 -1.52 -1.88; Zn 1.71 2.64 0.36; O -1.35 -1.96 -2.35", "imaginary_wavenumber_cm⁻¹": 94}, "end": {"it_is": "an oxide ion", "its_anions": [{"atom": "O", "its_metals_(and_how_many_O_each_has)": "Ga at 1.85 Å (4 O), Ga at 2.03 Å (5 O), Ga at 2.16 Å (6 O)", "Bader_charge_e": -1.34}]}, "end_over_the_start_eV": {"r²SCAN": 0.85, "HSE06": 0.84, "DD-PBE0": 0.86, "HISS": 0.91, "HSE06, relaxed": 0.84}, "barrier_eV": {"r²SCAN": 1.57, "HSE06": 1.58, "DD-PBE0": 1.61, "HISS": 1.69, "HSE06, relaxed": 1.59}, "barrier's_range_across_methods": {"eV": 0.12, "percent_of_their_mean": 7}, "zero-point_change_eV": 0.0, "rates": {"100 °C": {"prefactor_THz": 5.2, "log10_of_the_rate_per_second": {"r²SCAN": -8.5, "HSE06": -8.6, "DD-PBE0": -9.0, "HISS": -10.2, "HSE06, relaxed": -8.8}, "range_in_decades": 1.6}, "250 °C": {"prefactor_THz": 5.7, "log10_of_the_rate_per_second": {"r²SCAN": -2.4, "HSE06": -2.5, "DD-PBE0": -2.7, "HISS": -3.6, "HSE06, relaxed": -2.6}, "range_in_decades": 1.2}, "400 °C": {"prefactor_THz": 5.9, "log10_of_the_rate_per_second": {"r²SCAN": 1.0, "HSE06": 0.9, "DD-PBE0": 0.7, "HISS": 0.1, "HSE06, relaxed": 0.9}, "range_in_decades": 0.9}}, "notes": ["Much of the cell rearranges on the way, so its barrier and prefactor may depend strongly on the cell's size."]}, {"hop": "the spare oxide ion moves on", "the_spare's_place_moves,_whichever_O_takes_it,_by_Å": 4.21, "saddles_on_the_way": 2, "film's_change": {"furthest_move": "O by 2.06 Å", "move_over_0.5_Å": "9 O, 3 Zn, 2 Ga and 1 In", "bonds_broken": "2 Ga–O and 6 Zn–O", "bonds_made": "2 In–O, 3 Ga–O and 4 Zn–O"}, "saddle": {"its_unstable_mode_moves_most": "O", "moving_O's_metals": "Ga at 1.92 Å (5 O), Zn at 1.94 Å (4 O), Zn at 1.98 Å (5 O), Zn at 2.14 Å (5 O)", "atoms_within_3.5_Å_of_the_moving_O_xyz": "O 0.00 0.00 0.00; Ga 1.53 0.03 -1.15; Zn -0.56 -1.79 -0.48; Zn -1.12 0.45 1.56; Zn -1.11 1.46 -1.10; O 0.52 1.09 -2.34; O 1.07 -1.98 -1.42; O 2.39 1.21 0.10; O -2.57 0.74 0.21; O -0.19 2.17 1.79; O 0.64 -0.78 2.77; O -1.78 -1.32 -2.01; Ga 1.50 2.51 1.10; Zn 1.92 -1.71 1.78; O -1.87 -2.54 0.67", "imaginary_wavenumber_cm⁻¹": 69}, "end": {"it_is": "an oxide ion", "its_anions": [{"atom": "O", "its_metals_(and_how_many_O_each_has)": "Zn at 1.95 Å (4 O), Zn at 1.97 Å (5 O), Zn at 2.05 Å (5 O), Ga at 2.06 Å (5 O)", "Bader_charge_e": -1.3}]}, "end_over_the_start_eV": {"r²SCAN": 1.29, "HSE06": 1.33, "DD-PBE0": 1.34, "HISS": 1.4, "HSE06, relaxed": 1.32}, "barrier_eV": {"r²SCAN": 1.75, "HSE06": 1.83, "DD-PBE0": 1.87, "HISS": 2.0, "HSE06, relaxed": 1.81}, "barrier's_range_across_methods": {"eV": 0.24, "percent_of_their_mean": 13}, "zero-point_change_eV": -0.04, "rates": {"100 °C": {"prefactor_THz": 120.0, "log10_of_the_rate_per_second": {"r²SCAN": -9.6, "HSE06": -10.6, "DD-PBE0": -11.1, "HISS": -12.9, "HSE06, relaxed": -10.3}, "range_in_decades": 3.3}, "250 °C": {"prefactor_THz": 110.0, "log10_of_the_rate_per_second": {"r²SCAN": -2.9, "HSE06": -3.6, "DD-PBE0": -4.0, "HISS": -5.2, "HSE06, relaxed": -3.4}, "range_in_decades": 2.3}, "400 °C": {"prefactor_THz": 100.0, "log10_of_the_rate_per_second": {"r²SCAN": 0.9, "HSE06": 0.3, "DD-PBE0": 0.0, "HISS": -0.9, "HSE06, relaxed": 0.5}, "range_in_decades": 1.8}}, "notes": ["Much of the cell rearranges on the way, so its barrier and prefactor may depend strongly on the cell's size."]}], "barriers_of_the_other_hops_that_were_found,_in_r²SCAN_at_the_lower_cutoff_eV": [1.77, 1.84, 1.87, 2.18, 2.29, 2.46], "notes": ["In r²SCAN and relaxed HSE06, another charge's lowest form lies under the top of every hop that was found, so it may sooner change its charge. Doing so in place may take more."]}, {"charge": "0", "start": {"it_is": "a peroxide ion", "bonds": ["O–O at 1.451 Å"], "its_anions": [{"atom": "O", "its_metals_(and_how_many_O_each_has)": "Ga at 1.94 Å (5 O), In at 2.19 Å (6 O)", "Bader_charge_e": -0.7}, {"atom": "O", "its_metals_(and_how_many_O_each_has)": "Ga at 2.02 Å (5 O), In at 2.14 Å (5 O)", "Bader_charge_e": -0.71}]}, "other_charges'_lowest_forms,_with_electrons_at_the_conduction_edge": {"−1": {"away_Å": 7.0, "over_this_start,_with_that_move_but_no_barrier_eV": {"r²SCAN": -0.8, "HSE06": -0.59, "DD-PBE0": -1.03, "HISS": -0.96, "HSE06, relaxed": -0.72}}, "−2": {"away_Å": 7.0, "over_this_start,_with_that_move_but_no_barrier_eV": {"r²SCAN": -1.92, "HSE06": -2.26, "DD-PBE0": -3.22, "HISS": -3.22, "HSE06, relaxed": -2.28}}}, "search": "36 relaxations at neighbouring places, 12 NEBs and 12 saddles, some of which may be the same", "hops": [{"hop": "the O–O bond passes to another pair of O", "saddles_on_the_way": 3, "film's_change": {"furthest_move": "O by 2.95 Å", "move_over_0.5_Å": "5 O, 3 Zn and 1 Ga", "bonds_broken": "1 In–O, 1 Ga–O and 2 Zn–O", "bonds_made": "4 In–O and 3 Zn–O"}, "saddle": {"its_unstable_mode_moves_most": "O", "bonds": ["O–O at 1.970 Å", "O–O at 1.892 Å"], "its_anions": [{"atom": "O", "its_metals_(and_how_many_O_each_has)": "Zn at 2.00 Å (4 O), In at 2.17 Å (6 O), In at 2.22 Å (6 O), In at 2.38 Å (6 O)", "Bader_charge_e": -1.09}, {"atom": "O", "its_metals_(and_how_many_O_each_has)": "In at 2.21 Å (6 O), In at 2.29 Å (6 O), In at 2.41 Å (6 O)", "Bader_charge_e": -0.7}, {"atom": "O", "its_metals_(and_how_many_O_each_has)": "Ga at 1.88 Å (4 O), In at 2.27 Å (6 O), In at 2.38 Å (6 O)", "Bader_charge_e": -1.02}], "moving_O's_metals": "In at 2.21 Å (6 O), In at 2.29 Å (6 O), In at 2.41 Å (6 O)", "atoms_within_3.5_Å_of_the_moving_O_xyz": "O 0.00 0.00 0.00; O 0.36 -0.35 -1.82; O -0.55 -0.14 1.89; In -1.09 -1.76 -0.79; In -1.07 1.49 -1.37; In 1.29 -1.33 1.53; O -2.43 -0.14 -1.36; Ga 2.11 -0.99 -1.56; O 0.15 -2.75 0.56; O 2.77 -0.71 0.17; Zn -1.93 1.30 1.78; O -1.47 2.53 0.40; O 2.52 2.36 -0.44; In 2.97 1.29 1.29", "imaginary_wavenumber_cm⁻¹": 292}, "end": {"it_is": "a peroxide ion", "bonds": ["O–O at 1.487 Å"], "its_anions": [{"atom": "O", "its_metals_(and_how_many_O_each_has)": "In at 2.31 Å (6 O), In at 2.31 Å (6 O), In at 2.47 Å (6 O)", "Bader_charge_e": -0.69}, {"atom": "O", "its_metals_(and_how_many_O_each_has)": "Zn at 2.06 Å (4 O), In at 2.22 Å (6 O), In at 2.44 Å (6 O), In at 2.53 Å (6 O)", "Bader_charge_e": -0.78}]}, "end_over_the_start_eV": {"r²SCAN": 0.59, "HSE06": 0.68, "DD-PBE0": 0.68, "HISS": 0.66}, "barrier_eV": {"r²SCAN": 1.15, "HSE06": 1.54, "DD-PBE0": 1.61, "HISS": 1.75, "HSE06, relaxed": 1.55}, "barrier's_range_across_methods": {"eV": 0.61, "percent_of_their_mean": 40}, "zero-point_change_eV": 0.01, "rates": {"100 °C": {"prefactor_THz": 2.6, "log10_of_the_rate_per_second": {"r²SCAN": -3.1, "HSE06": -8.4, "DD-PBE0": -9.3, "HISS": -11.2, "HSE06, relaxed": -8.4}, "range_in_decades": 8.2}, "250 °C": {"prefactor_THz": 2.6, "log10_of_the_rate_per_second": {"r²SCAN": 1.4, "HSE06": -2.4, "DD-PBE0": -3.1, "HISS": -4.5, "HSE06, relaxed": -2.5}, "range_in_decades": 5.8}, "400 °C": {"prefactor_THz": 2.6, "log10_of_the_rate_per_second": {"r²SCAN": 3.8, "HSE06": 0.9, "DD-PBE0": 0.4, "HISS": -0.7, "HSE06, relaxed": 0.9}, "range_in_decades": 4.5}}, "notes": ["At the end, relaxing in HSE06 led to another structure, with a move of 0.5 Å, so that has no value."]}], "barriers_of_the_other_hops_that_were_found,_in_r²SCAN_at_the_lower_cutoff_eV": [1.21, 1.26, 1.45, 1.46, 1.54, 2.02, 2.27], "notes": ["In r²SCAN, HSE06, DD-PBE0, HISS and relaxed HSE06, another charge's lowest form lies under the top of every hop that was found, so it may sooner change its charge in a film that has free electrons. Doing so in place may take more."]}], "note_on_the_runs": "A run of rough relaxations has up to four, with the time of all and the steps of the longest.", "run_times": ["rough r²SCAN relaxations of a search, in our DFT code, 15 runs (169 atoms): 382 to 2,490 s each on 4 vCPUs (AMD EPYC, Intel Xeon).", "rough r²SCAN bands, with their saddles and descents, in our DFT code, 34 runs (169 atoms): 153 to 3,225 s each on 4 vCPUs (AMD EPYC, Intel Xeon).", "r²SCAN saddle search and single point, in our DFT code, 3 runs (169 atoms): 338 to 453 s each on 8 vCPUs (AMD EPYC, Intel Xeon).", "single points in HSE06, DD-PBE0, HISS, with the search for lower states, in our DFT code, 6 runs (169 atoms): 41 to 59 s each on one H100.", "HSE06 saddle search and single point, in our DFT code, 3 runs (169 atoms): 30 to 62 s each on one H100.", "r²SCAN relaxation and single point, in our DFT code, 3 runs (169 atoms): 182 to 280 s each on 8 vCPUs (AMD EPYC, Intel Xeon).", "HSE06 relaxation and single point, in our DFT code, 3 runs (169 atoms): 24 to 27 s each on one H100.", "the whole cell's rough r²SCAN force constants, by finite differences, in our DFT code, 5 runs (169 atoms): 181 to 232 s each on one H100."]}